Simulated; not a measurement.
{"subject": "Diffusion of the Ti interstitial along the coherent interface of C54 TiSi2(001) with O-terminated α-quartz SiO2(0001)", "series": ["Interstitials diffusing along the coherent interface of C54 TiSi2(001) with O-terminated α-quartz SiO2(0001), in which the moving element changes", "Diffusion of the Ti interstitial along interfaces of TiSi2 (C54), in which the liner or cap changes"], "method": "Plane-wave PAW r²SCAN, at a cutoff of 540 eV, with no spin–orbit coupling, zero-point energy, tunnelling or entropy. The periodic cell has 108 sites and one defect, 8.2 Å from its images. Its size is fixed, as are the atoms at its second interface, 12.8 Å away through the TiSi2 and 11.5 Å on the other side. The perfect crystal's cell has 96 sites, and meshes that are about as dense. The perfect crystal's lowest form was also relaxed in r²SCAN in a cell of 384 sites. That changes its lowest energy by -0.21 eV in r²SCAN, and the segregation energies count from there. PBEsol and RPBE take r²SCAN's change. The perfect crystal's barriers are still the smaller cell's. A learned potential proposed the defect's forms and the hops between them, some of several atoms at once, from 4.5 Å into the TiSi2, where heights are negative, to 1.0 Å beyond the interface. An optimiser of ours then relaxed on r²SCAN's forces the forms that might be lowest, and the forms and saddles of the lowest routes, aiming at 0.03 eV/Å, on 6 k-points and with a Gaussian smearing of 0.25 eV. Those runs had no spin. For some lesser hop it found only a path that stays under the route's top, and no saddle. Hops in which atoms pass from site to site in a ring round the cell, or that take an antisite about half its width from the rest of the defect, were left out. Each relaxed hop was traced from end to end, in steps that move no atom by more than about 1 Å, so a short one may have no points but its ends and its top. No frequencies were calculated. Each energy is a single point on 41 k-points, with a search for lower electronic states, extrapolated from a smearing of 0.15 eV. There the program solves a few k-points and interpolates to the rest, and the search's trials take a coarser mesh. The other methods are such single points on r²SCAN's deciding structures, on 41 k-points, scaled to their own volume of TiSi2: PBEsol (510 eV, lengths × 0.996) and RPBE (510 eV, lengths × 1.0114). Lengths, charges and moments are r²SCAN's. A route is a chain of hops that carries the defect on without end, at least partly along the named direction, and its migration barrier is its highest point over that defect's lowest form. Forms with Ti on the other element's site, beside an extra atom of that, were sought too, and a barrier counts from one if it's lowest. Hops to them weren't sought systematically, though any that turned up count, and that atom wasn't followed away. The clean interface has the crystal's composition, and a strongly bound defect may mean that a real one doesn't. Each migration barrier counts from the lowest state in its own cell, so where the interface binds the mover it can have a higher one than the crystal and still carry more.", "known_errors": "In random cases without a gap, a second search, twice as hard and on another potential, changed the easiest direction's value by 0.03 eV on average (2% of the mean value), and by over 0.1 eV in 4 of 32, and the other direction's by 0.02 eV on average (1% of the mean value), and by over 0.1 eV in 3 of 32. In tests, mostly of metals' grain boundaries, a new search in a cell of about twice the area changed the easiest direction's value by 0.15 eV on average (8% of the mean value), and by over 0.1 eV in 7 of 12, and the other direction's by 0.13 eV on average (6% of the mean value), and by over 0.1 eV in 3 of 11. One ordered boundary or interface at 0 K isn't a real one, which is more disordered and has many routes. ", "lab_check": "This sort missed its lab check, of activation energies along wires' interfaces. Differences between liners or caps were off by 0.39 eV, or 128% of their measured size. Real liners and caps are often amorphous, and ours are crystals.", "clean_interface": {"method": "r²SCAN", "surface_cells_of_wire_and_partner": [1, 1], "angle_between_their_shortest_lattice_vectors_deg": 0.1, "wire_strain_percent": 0, "partner_principal_strains_percent": [-2.9, -3.4], "wire_thickness_A": 12.8, "partner_thickness_A": 11.4, "wire_atoms_in_a_full_layer": 9, "wire_atoms_added_at_the_interface": -6, "wires_outer_layers": [{"atoms": 3, "spacing_from_the_partners_first_layer_A": 0.36}, {"atoms": 9, "spacing_from_the_partners_first_layer_A": 2.23}], "pairs_across_the_interface": {"Si-O": {"shortest_A": 1.65, "within_2.12_A": {"pairs_per_nm2": 6.8, "mean_A": 1.7}}, "Si-Si": {"shortest_A": 2.88}, "Ti-O": {"shortest_A": 1.94, "within_2.71_A": {"pairs_per_nm2": 11.9, "mean_A": 2.22}}, "Ti-Si": {"shortest_A": 2.91, "within_3.25_A": {"pairs_per_nm2": 3.4, "mean_A": 3.07}}}, "work_of_parting_one_layer_within_the_wire_J_m2": 3.26, "found_by": "learned potentials' searches over translations and the number of the wire's formula units, with the lowest forms relaxed in r²SCAN. The orientation and termination were chosen, and the interface was kept sharp."}, "doubts": ["Some of these results are doubtful; see the notes after them."], "in_the_perfect_crystal": [{"defect": "the Ti interstitial", "searched": {"PET-MAD": {"starts": 174, "forms": 8, "paths": 551}, "r²SCAN": {"forms": 6, "paths": 5, "further_tops_looked_at": 14}}, "forms": [{"form": "A", "atoms_between_sites": ["Si", "Si", "Ti"], "Ti_atom_farthest_off_a_site": {"neighbours_A": {"Si": [2.4, 2.4, 2.67, 2.67, 2.69, 2.69], "Ti": [2.5, 2.51]}, "next_atom_beyond_those_A": 3.35, "Voronoi_volume_A3": 14.2, "from_the_nearest_Ti_site_A": 2.32, "Bader_charge_e": 0.91}, "host_atoms_well_off_their_sites": 3, "over_the_lowest_form_eV": {"r²SCAN": 0.0}}, {"form": "B", "antisites": ["Ti on Si"], "atoms_between_sites": ["Si", "Si"], "Ti_atom_farthest_off_a_site": {"neighbours_A": {"Si": [2.36, 2.42, 2.47, 2.73, 2.76, 2.79, 2.93], "Ti": [2.45, 2.76, 2.81, 2.83]}, "next_atom_beyond_those_A": 3.5, "Voronoi_volume_A3": 13.5, "from_the_nearest_Ti_site_A": 2.3, "Bader_charge_e": 0.97}, "host_atoms_well_off_their_sites": 3, "over_the_lowest_form_eV": {"r²SCAN": 0.46}}, {"form": "C", "antisites": ["Ti on Si"], "atoms_between_sites": ["Si", "Si"], "Ti_atom_farthest_off_a_site": {"neighbours_A": {"Si": [2.56, 2.58, 2.66, 2.67, 2.75, 2.91, 3.05, 3.13, 3.25], "Ti": [2.58, 2.65, 2.67, 2.89, 2.89]}, "next_atom_beyond_those_A": 4.05, "Voronoi_volume_A3": 14.2, "from_the_nearest_Ti_site_A": 2.44}, "host_atoms_well_off_their_sites": 3, "over_the_lowest_form_eV": {"r²SCAN": 0.47}}, {"form": "D", "antisites": ["Ti on Si"], "atoms_between_sites": ["Si", "Si"], "Ti_atom_farthest_off_a_site": {"neighbours_A": {"Si": [2.47, 2.61, 2.63, 2.64, 2.65, 2.85, 2.86], "Ti": [2.56, 2.58, 2.61, 2.93, 2.97]}, "next_atom_beyond_those_A": 3.4, "Voronoi_volume_A3": 13.6, "from_the_nearest_Ti_site_A": 2.35}, "host_atoms_well_off_their_sites": 3, "over_the_lowest_form_eV": {"r²SCAN": 0.49}}, {"form": "E", "antisites": ["Ti on Si"], "atoms_between_sites": ["Si", "Si"], "Ti_atom_farthest_off_a_site": {"neighbours_A": {"Si": [2.37, 2.48, 2.53, 2.66, 2.74], "Ti": [2.52, 2.58, 2.72, 2.79]}, "next_atom_beyond_those_A": 3.12, "Voronoi_volume_A3": 13.7, "from_the_nearest_Ti_site_A": 2.37}, "host_atoms_well_off_their_sites": 3, "over_the_lowest_form_eV": {"r²SCAN": 0.75}}, {"form": "F", "atoms_between_sites": ["Si", "Si", "Ti"], "Ti_atom_farthest_off_a_site": {"neighbours_A": {"Si": [2.38, 2.43, 2.6, 2.67, 2.74, 2.97], "Ti": [2.42, 2.6]}, "next_atom_beyond_those_A": 3.14, "Voronoi_volume_A3": 14.7, "from_the_nearest_Ti_site_A": 2.17}, "host_atoms_well_off_their_sites": 3, "over_the_lowest_form_eV": {"r²SCAN": 1.16}}], "main_hops": [{"hop": 1, "between_forms": ["A", "B"], "atoms_that_move_A": [["Ti", 1.14], ["Si", 1.06], ["Si", 1.06]], "Ti_at_the_top": {"neighbours_A": {"Si": [2.35, 2.41, 2.52, 2.77, 2.83], "Ti": [2.44, 2.68, 2.86, 2.95]}, "next_atom_beyond_those_A": 2.99, "Voronoi_volume_A3": 13.8, "Bader_charge_e": 0.94}, "top_over_its_two_ends_eV": {"r²SCAN": [0.53, 0.06]}, "top_over_the_lowest_form_eV": {"r²SCAN": 0.53}}, {"hop": 2, "between_forms": ["E", "C"], "atoms_that_move_A": [["Si", 1.26], ["Si", 1.23], ["Si", 0.93]], "Si_at_the_top": {"neighbours_A": {"Si": [2.24, 2.28, 2.4, 2.7], "Ti": [2.44, 2.54, 2.61, 2.71]}, "next_atom_beyond_those_A": 2.96, "Voronoi_volume_A3": 12.9, "Bader_charge_e": -0.85}, "top_over_its_two_ends_eV": {"r²SCAN": [0.09, 0.37]}, "top_over_the_lowest_form_eV": {"r²SCAN": 0.84}}, {"hop": 3, "between_forms": ["B", "C"], "atoms_that_move_A": [["Si", 1.98], ["Si", 1.62], ["Si", 1.29], ["Si", 0.99], ["Ti", 0.95]], "Si_at_the_top": {"neighbours_A": {"Si": [2.21, 2.24, 2.29, 2.32], "Ti": [2.52, 2.55, 2.59, 2.83]}, "next_atom_beyond_those_A": 3.37, "Voronoi_volume_A3": 12.3, "Bader_charge_e": -0.99}, "top_over_its_two_ends_eV": {"r²SCAN": [0.58, 0.57]}, "top_over_the_lowest_form_eV": {"r²SCAN": 1.04}}, {"hop": 4, "between_forms": ["A", "E"], "atoms_that_move_A": [["Si", 1.9], ["Ti", 1.16], ["Si", 1.13], ["Si", 1.01]], "Si_at_the_top": {"neighbours_A": {"Si": [2.24, 2.33, 2.58], "Ti": [2.42, 2.42, 2.54, 2.78]}, "next_atom_beyond_those_A": 2.95, "Voronoi_volume_A3": 13.3}, "top_over_its_two_ends_eV": {"r²SCAN": [1.08, 0.33]}, "top_over_the_lowest_form_eV": {"r²SCAN": 1.08}}], "lowest_route_in_any_direction": {"hops_in_a_repeat": 8, "repeat_A": 4.88, "highest_hop": 4, "migration_barrier_eV": {"r²SCAN": 1.08, "PBEsol": 1.09, "RPBE": 0.95}}}], "at_the_interface": [{"defect": "the Ti interstitial", "searched": {"PET-MAD": {"starts": 353, "forms": 70, "paths": 956}, "r²SCAN": {"forms": 15, "paths": 9, "further_tops_looked_at": 51}}, "forms": [{"form": "A", "atoms_between_sites": ["O", "Ti"], "Ti_atom_farthest_off_a_site": {"height_A": 0.6, "neighbours_A": {"O": [2.05, 2.07, 2.07]}, "next_atom_beyond_those_A": 2.39, "Voronoi_volume_A3": 12.8, "from_the_nearest_Ti_site_A": 2.46}, "host_atoms_well_off_their_sites": 1, "over_the_lowest_form_eV": {"r²SCAN": 0.0}}, {"form": "B", "atoms_between_sites": ["Ti"], "Ti_atom_farthest_off_a_site": {"height_A": 0.65, "neighbours_A": {"O": [2.08, 2.19, 2.33, 2.44], "Si": [2.48, 2.51, 2.59]}, "next_atom_beyond_those_A": 2.7, "Voronoi_volume_A3": 11.8, "from_the_nearest_Ti_site_A": 3.02, "Bader_charge_e": 1.48}, "host_atoms_well_off_their_sites": 1, "over_the_lowest_form_eV": {"r²SCAN": 0.05}}, {"form": "C", "atoms_between_sites": ["Ti"], "Ti_atom_farthest_off_a_site": {"height_A": 0.61, "neighbours_A": {"O": [1.99, 2.0]}, "next_atom_beyond_those_A": 2.37, "Voronoi_volume_A3": 14.3, "from_the_nearest_Ti_site_A": 2.5, "moment_muB": 0.52}, "host_atoms_well_off_their_sites": 1, "over_the_lowest_form_eV": {"r²SCAN": 0.23}}, {"form": "D", "atoms_between_sites": ["Si", "Si", "Si", "Si", "Si", "Ti"], "Ti_atom_farthest_off_a_site": {"height_A": 0.22, "neighbours_A": {"O": [2.08, 2.19]}, "next_atom_beyond_those_A": 2.45, "Voronoi_volume_A3": 15.4, "from_the_nearest_Ti_site_A": 2.73, "Bader_charge_e": 1.4}, "host_atoms_well_off_their_sites": 5, "over_the_lowest_form_eV": {"r²SCAN": 0.27}}, {"form": "E", "atoms_between_sites": ["Ti"], "Ti_atom_farthest_off_a_site": {"height_A": 0.98, "neighbours_A": {"O": [1.98, 2.12, 2.25, 2.29], "Si": [2.46]}, "next_atom_beyond_those_A": 2.87, "Voronoi_volume_A3": 13.2, "from_the_nearest_Ti_site_A": 2.95, "moment_muB": 0.64}, "host_atoms_well_off_their_sites": 1, "over_the_lowest_form_eV": {"r²SCAN": 0.45}}, {"form": "F", "atoms_between_sites": ["Si", "Ti"], "Ti_atom_farthest_off_a_site": {"height_A": 0.62, "neighbours_A": {"O": [2.0, 2.19, 2.26], "Si": [2.48, 2.51, 2.55]}, "next_atom_beyond_those_A": 2.63, "Voronoi_volume_A3": 12.0, "from_the_nearest_Ti_site_A": 2.99}, "host_atoms_well_off_their_sites": 2, "over_the_lowest_form_eV": {"r²SCAN": 0.5}}, {"form": "G", "atoms_between_sites": ["Si", "Ti"], "Ti_atom_farthest_off_a_site": {"height_A": 0.7, "neighbours_A": {"O": [1.98, 2.03]}, "next_atom_beyond_those_A": 2.3, "Voronoi_volume_A3": 12.2, "from_the_nearest_Ti_site_A": 2.96}, "host_atoms_well_off_their_sites": 2, "over_the_lowest_form_eV": {"r²SCAN": 0.7}}, {"form": "H", "atoms_between_sites": ["Ti"], "Ti_atom_farthest_off_a_site": {"height_A": 0.59, "neighbours_A": {"O": [1.96, 2.23, 2.27], "Si": [2.49, 2.5, 2.6]}, "next_atom_beyond_those_A": 2.68, "Voronoi_volume_A3": 12.1, "from_the_nearest_Ti_site_A": 2.76}, "host_atoms_well_off_their_sites": 1, "over_the_lowest_form_eV": {"r²SCAN": 0.75}}, {"form": "I", "antisites": ["Ti on Si"], "atoms_between_sites": ["Si", "Si", "Si", "Ti"], "Ti_atom_farthest_off_a_site": {"height_A": 0.56, "neighbours_A": {"O": [1.81, 1.98]}, "next_atom_beyond_those_A": 2.47, "Voronoi_volume_A3": 14.2, "from_the_nearest_Ti_site_A": 2.54, "moment_muB": 0.53}, "host_atoms_well_off_their_sites": 5, "over_the_lowest_form_eV": {"r²SCAN": 0.95}}], "main_hops": [{"hop": 1, "between_forms": ["A", "E"], "atoms_that_move_A": [["Ti", 1.37], ["O", 0.84]], "Ti_at_the_top": {"height_A": 0.99, "neighbours_A": {"O": [1.97, 2.04, 2.2, 2.29], "Si": [2.42]}, "next_atom_beyond_those_A": 2.89, "Voronoi_volume_A3": 13.1, "moment_muB": 0.8}, "top_over_its_two_ends_eV": {"r²SCAN": [0.47, 0.02]}, "top_over_the_lowest_form_eV": {"r²SCAN": 0.47}}, {"hop": 2, "between_forms": ["B", "E"], "atoms_that_move_A": [["Ti", 2.78], ["O", 0.85]], "Ti_at_the_top": {"height_A": 0.58, "neighbours_A": {"O": [2.02, 2.04]}, "next_atom_beyond_those_A": 2.39, "Voronoi_volume_A3": 14.5, "Bader_charge_e": 1.35, "moment_muB": 0.4}, "top_over_its_two_ends_eV": {"r²SCAN": [1.28, 0.88]}, "top_over_the_lowest_form_eV": {"r²SCAN": 1.33}}, {"hop": 3, "between_forms": ["I", "A"], "atoms_that_move_A": [["Ti", 3.32], ["Si", 2.28], ["Si", 1.35], ["Si", 1.27]], "Ti_at_the_top": {"height_A": 0.57, "neighbours_A": {"O": [2.14, 2.19, 2.5, 2.65, 2.66], "Si": [2.34]}, "next_atom_beyond_those_A": 2.83, "Voronoi_volume_A3": 13.5, "moment_muB": 0.72}, "top_over_its_two_ends_eV": {"r²SCAN": [0.51, 1.45]}, "top_over_the_lowest_form_eV": {"r²SCAN": 1.45}}], "lowest_route_along_[110]": {"hops_in_a_repeat": 5, "repeat_A": {"[110]": 7.11, "the normal to [110]": 4.13}, "highest_hop": 3, "migration_barrier_eV": {"r²SCAN": 1.45, "PBEsol": 1.63, "RPBE": 1.36}}, "lowest_route_along_the_normal_to_[110]": {"hops_in_a_repeat": 5, "repeat_A": {"[110]": 7.11, "the normal to [110]": 4.13}, "highest_hop": 3, "migration_barrier_eV": {"r²SCAN": 1.45, "PBEsol": 1.63, "RPBE": 1.36}}}], "result": {"in the perfect crystal": {"migration_barrier_eV": {"r²SCAN": 1.08, "PBEsol": 1.09, "RPBE": 0.95}}, "along [110]": {"migration_barrier_eV": {"r²SCAN": 1.45, "PBEsol": 1.63, "RPBE": 1.36}}, "along the normal to [110]": {"migration_barrier_eV": {"r²SCAN": 1.45, "PBEsol": 1.63, "RPBE": 1.36}}, "segregation_energy_eV_negative_if_bound": {"r²SCAN": -2.86, "PBEsol": -3.17, "RPBE": -2.58}, "easiest_top_over_the_lowest_state_in_the_perfect_crystal_eV": {"r²SCAN": -1.41, "PBEsol": -1.54, "RPBE": -1.21}, "easiest_direction_less_the_perfect_crystal_eV": {"r²SCAN": 0.38, "PBEsol": 0.55, "RPBE": 0.41}, "agreement": "The methods agree on the sign. In r²SCAN, PBEsol and RPBE the migration barrier is higher along the interface. They span 0.17 eV, or 31% of the largest.", "with_the_segregation_energy_counted": {"about": "That difference plus the segregation energy is the change in the activation energy of the flux that this defect carries, while it's dilute and in equilibrium with the perfect crystal. A strongly bound one soon fills its sites, and then gains less. Another defect may carry more.", "easiest_direction_less_the_perfect_crystal_eV": {"r²SCAN": -2.49, "PBEsol": -2.62, "RPBE": -2.16}, "agreement": "The methods agree on the sign. In r²SCAN, PBEsol and RPBE that flux has a lower activation energy along the interface. They span 0.46 eV, or 18% of the largest."}, "log10_rates": {"about": "The common logarithm of (kT/h) exp(−E/kT), per second, with that migration barrier as E. The prefactor is assumed, and entropies and correlation are left out, so it may be off by a few powers of ten. It's for a defect that is already there.", "at_100_C": {"easiest direction": {"r²SCAN": -6.7, "PBEsol": -9.1, "RPBE": -5.5, "spread": 3.6}, "perfect crystal": {"r²SCAN": -1.7, "PBEsol": -1.8, "RPBE": 0.1, "spread": 1.9}}, "at_400_C": {"easiest direction": {"r²SCAN": 2.3, "PBEsol": 0.9, "RPBE": 3.0, "spread": 2.1}, "perfect crystal": {"r²SCAN": 5.1, "PBEsol": 5.0, "RPBE": 6.0, "spread": 1.0}}}}, "structures": {"of": "the Ti interstitial, at the interface, relaxed in r²SCAN", "cell_A": [[7.1153, 4.1324, 0.0], [-7.1577, 4.1324, 0.0], [-1.769, 0.4366, 24.2586]], "interface_at_z_A": 12.13, "symbols": "Si Si Si Si Si Si Si Si Si O O O O O O Ti Ti Ti Si Si Si Si Si Si Si Si Si Si Si Si Si Si Si Si Si Si Si Si Si Si Si Si Si Si Si Si Si Si Si Si O O O O O O Si Si Si O O O O O O Si Si Si O O O O O O Si Si Si O O O O O O Si Si Si O O O O O O Ti Ti Ti Ti Ti Ti Ti Ti Ti Ti Ti Ti Ti Ti Ti Ti Ti", "lowest_form_A": [[-5.93, 4.08, 0.25], [-3.81, 5.6, 0.04], [-1.17, 4.09, 0.25], [0.94, 5.61, 0.06], [3.59, 4.08, 0.24], [-1.42, 1.47, 0.06], [-2.28, 0.86, 21.63], [-4.68, 4.95, 21.62], [0.07, 4.98, 21.63], [-2.79, 7.75, 22.32], [-5.15, 3.6, 22.32], [-0.38, 3.61, 22.32], [-4.78, 6.1, 22.79], [-0.05, 6.12, 22.8], [-2.4, 2.0, 22.81], [-0.74, 3.1, 24.09], [-3.14, 7.23, 24.09], [-5.5, 3.09, 24.1], [-4.95, 3.36, 2.27], [2.19, 2.04, 2.24], [-0.19, 3.36, 2.27], [-0.21, 6.18, 2.24], [4.56, 3.36, 2.27], [-2.57, 2.05, 2.24], [2.23, 6.16, 4.38], [-2.59, 3.38, 4.37], [-0.13, 2.03, 4.39], [2.17, 3.38, 4.36], [-2.53, 6.16, 4.38], [-0.24, 7.52, 4.36], [3.34, 5.42, 6.51], [-3.72, 4.09, 6.52], [0.98, 1.28, 6.51], [1.04, 4.08, 6.5], [-1.41, 5.41, 6.48], [5.79, 4.11, 6.49], [3.41, 4.09, 8.67], [-1.37, 1.28, 8.68], [-6.11, 4.04, 8.68], [-3.78, 5.43, 8.63], [-1.35, 4.09, 8.66], [1.03, 5.4, 8.65], [4.7, 3.44, 10.66], [-2.6, 1.81, 10.88], [-4.93, 3.2, 10.75], [2.05, 1.84, 10.7], [-1.48, 2.95, 12.52], [-0.16, 3.42, 10.74], [-0.25, 6.1, 10.62], [3.49, 2.64, 12.38], [1.93, 4.94, 13.09], [-6.94, 4.41, 13.08], [-2.44, 4.28, 13.18], [-2.77, 6.82, 13.84], [-4.96, 3.0, 14.17], [-0.68, 2.58, 13.94], [-2.25, 5.4, 14.41], [2.52, 5.58, 14.47], [0.06, 1.23, 14.4], [4.06, 5.4, 14.86], [-5.55, 5.58, 14.89], [-0.69, 5.54, 14.83], [-3.14, 4.89, 15.65], [1.67, 4.94, 15.7], [-0.72, 0.54, 15.64], [4.89, 4.95, 16.18], [-4.66, 5.06, 16.2], [0.15, 5.06, 16.19], [4.32, 3.61, 16.83], [-5.21, 3.69, 16.83], [-0.43, 3.68, 16.75], [-4.76, 6.15, 17.37], [0.01, 6.16, 17.36], [-2.26, 1.97, 17.31], [3.36, 3.13, 18.04], [0.96, 7.28, 18.02], [-1.36, 3.13, 17.98], [2.42, 4.29, 18.61], [-7.13, 4.29, 18.61], [-2.33, 4.26, 18.57], [-2.88, 6.7, 19.23], [-5.22, 2.6, 19.21], [-0.42, 2.61, 19.18], [-2.3, 5.31, 19.81], [2.46, 5.36, 19.84], [-7.05, 5.36, 19.83], [-3.15, 1.38, 20.36], [-5.54, 5.49, 20.35], [-0.79, 5.48, 20.34], [-3.17, 4.79, 21.06], [1.58, 4.86, 21.08], [-7.93, 4.88, 21.08], [-0.18, 0.66, 2.19], [-2.58, 4.79, 2.19], [2.18, 4.79, 2.19], [-4.94, 4.78, 4.39], [-0.18, 4.78, 4.38], [4.57, 4.78, 4.38], [0.99, 6.82, 6.51], [-1.37, 2.68, 6.53], [3.38, 2.69, 6.52], [-3.7, 2.67, 8.65], [1.0, 2.68, 8.63], [-1.39, 6.81, 8.55], [2.19, 4.68, 11.04], [-0.12, 0.52, 10.9], [-2.64, 4.75, 10.81], [-6.35, 2.45, 12.73], [2.36, 0.42, 12.81]], "top_of_the_easiest_route_A": [[-5.93, 4.08, 0.25], [-3.81, 5.6, 0.04], [-1.17, 4.09, 0.25], [0.94, 5.61, 0.06], [3.59, 4.08, 0.24], [-1.42, 1.47, 0.06], [-2.28, 0.86, 21.63], [-4.68, 4.95, 21.62], [0.07, 4.98, 21.63], [-2.79, 7.75, 22.32], [-5.15, 3.6, 22.32], [-0.38, 3.61, 22.32], [-4.78, 6.1, 22.79], [-0.05, 6.12, 22.8], [-2.4, 2.0, 22.81], [-0.74, 3.1, 24.09], [-3.14, 7.23, 24.09], [-5.5, 3.09, 24.1], [-4.94, 3.42, 2.27], [2.19, 2.1, 2.23], [-0.18, 3.41, 2.27], [-0.21, 6.24, 2.24], [4.57, 3.41, 2.27], [-2.57, 2.1, 2.24], [2.18, 6.23, 4.37], [-2.61, 3.46, 4.36], [-0.17, 2.1, 4.38], [2.13, 3.45, 4.34], [-2.56, 6.23, 4.37], [-0.28, 7.59, 4.36], [3.31, 5.56, 6.48], [-3.75, 4.18, 6.47], [0.95, 1.38, 6.5], [1.01, 4.21, 6.47], [-1.44, 5.56, 6.5], [5.77, 4.22, 6.52], [3.3, 4.24, 8.56], [-1.49, 1.42, 8.72], [-6.16, 4.17, 8.69], [-3.77, 5.54, 8.53], [-1.4, 4.23, 8.63], [0.96, 5.55, 8.64], [4.41, 3.61, 10.66], [-2.78, 2.0, 10.85], [-4.92, 3.52, 10.84], [2.21, 2.12, 10.46], [-1.56, 3.01, 12.49], [-0.23, 3.63, 10.72], [-0.15, 6.15, 10.75], [5.49, 2.86, 12.48], [2.19, 4.23, 13.0], [-6.49, 5.03, 13.03], [-2.56, 4.25, 13.17], [-2.82, 6.6, 13.82], [-5.23, 2.48, 14.15], [-0.8, 2.72, 13.97], [-2.3, 5.2, 14.51], [2.41, 5.11, 14.34], [0.1, 1.48, 14.47], [3.96, 5.2, 14.82], [-5.57, 5.81, 15.13], [-0.8, 5.36, 15.02], [-3.27, 4.73, 15.69], [1.6, 4.51, 15.63], [-0.74, 0.57, 15.5], [4.86, 4.87, 16.11], [-4.73, 5.05, 16.31], [0.15, 4.84, 16.24], [4.37, 3.5, 16.8], [-5.37, 3.67, 16.78], [-0.45, 3.48, 16.81], [-4.68, 6.03, 17.57], [0.12, 5.93, 17.42], [-2.34, 1.86, 17.28], [3.44, 3.08, 18.07], [0.94, 7.18, 18.04], [-1.44, 2.99, 18.0], [2.49, 4.25, 18.62], [-7.18, 4.13, 18.67], [-2.36, 4.18, 18.59], [-2.77, 6.69, 19.25], [-5.15, 2.58, 19.19], [-0.5, 2.47, 19.2], [-2.28, 5.25, 19.81], [2.48, 5.33, 19.83], [-7.07, 5.25, 19.85], [-3.12, 1.38, 20.35], [-5.55, 5.44, 20.34], [-0.77, 5.42, 20.32], [-3.17, 4.8, 21.07], [1.59, 4.87, 21.08], [-7.92, 4.82, 21.14], [-0.17, 0.71, 2.19], [-2.57, 4.84, 2.19], [2.19, 4.84, 2.18], [-4.98, 4.85, 4.38], [-0.22, 4.85, 4.37], [4.54, 4.85, 4.37], [0.96, 6.94, 6.5], [-1.4, 2.8, 6.52], [3.35, 2.81, 6.47], [-3.79, 2.82, 8.64], [0.89, 2.83, 8.57], [-1.43, 6.96, 8.64], [2.11, 4.78, 11.06], [-0.16, 0.77, 10.87], [-2.62, 4.95, 10.75], [-6.32, 3.08, 12.81], [2.66, 1.62, 12.7]]}, "notes_on_the_results": {"doubts": ["For the Ti interstitial, at the interface: the host can rebuild around it into a structure that is 0.07 eV lower in r²SCAN, at the relaxations' settings. That was set aside, so its forms here are only metastable, and a route through rebuilt ones might have a lower top.", "For the Ti interstitial, at the interface: its route along [110] passes a form with an atom on another element's site, and such routes weren't sought systematically.", "For the Ti interstitial, at the interface: its route along the normal to [110] passes a form with an atom on another element's site, and such routes weren't sought systematically.", "For the Ti interstitial, at the interface: the final single point at its highest point along [110] is magnetic, which lowers it by 0.05 eV in r²SCAN, and it wasn't relaxed in that state.", "For the Ti interstitial, at the interface: its highest hop along [110] moves 4 atoms at once, by 8.2 Å in all, in a cell only 8.2 Å wide, so its barrier may depend on that width.", "For the Ti interstitial, at the interface: the final single point at its highest point along the normal to [110] is magnetic, which lowers it by 0.05 eV in r²SCAN, and it wasn't relaxed in that state.", "For the Ti interstitial, at the interface: its highest hop along the normal to [110] moves 4 atoms at once, by 8.2 Å in all, in a cell only 8.2 Å wide, so its barrier may depend on that width.", "For the Ti interstitial, in the perfect crystal: its route in any direction passes a form with an atom on another element's site, and such routes weren't sought systematically."]}, "run_times": ["search for forms and paths on the learned potential PET-MAD (109 atoms): 5,681 s on 16 vCPUs (AMD EPYC).", "r²SCAN relaxations of forms, paths and saddles in the DFT code, 52 runs (97 to 109 atoms): 63 to 5,567 s each on 8 vCPUs (AMD EPYC, AMD EPYC 9755, Intel Xeon).", "search for forms and paths on the learned potential PET-MAD, 21 runs (97 to 109 atoms): 2 to 3,344 s each on 8 vCPUs (AMD EPYC, Intel Xeon).", "r²SCAN single point, with a search for lower electronic states, in the DFT code, 20 runs (96 to 109 atoms): 278 to 2,306 s each on 8 vCPUs (AMD EPYC, AMD EPYC 9755, Intel Xeon).", "r²SCAN single point, with a search for lower electronic states, in the DFT code, in which at least one calculation stopped for want of memory, 6 runs (109 atoms): 527 to 1,683 s each on 8 vCPUs (AMD EPYC, Intel Xeon).", "r²SCAN single point, with a search for lower electronic states, in the DFT code, 8 runs (109 to 385 atoms): 33 to 77 s each on one H100.", "PBEsol stresses of the perfect crystal, for its lattice, in the DFT code (6 atoms): 76 s on 16 vCPUs (AMD EPYC).", "PBEsol single point, with a search for lower electronic states, in the DFT code, 8 runs (96 to 109 atoms): 269 to 982 s each on 8 vCPUs (AMD EPYC, AMD EPYC 9755, Intel Xeon).", "RPBE stresses of the perfect crystal, for its lattice, in the DFT code (6 atoms): 59 s on 16 vCPUs (AMD EPYC).", "RPBE single point, with a search for lower electronic states, in the DFT code, 7 runs (96 to 109 atoms): 197 to 1,057 s each on 8 vCPUs (AMD EPYC, AMD EPYC 9755, Intel Xeon).", "RPBE single point, with a search for lower electronic states, in the DFT code, in which at least one calculation stopped for want of memory (109 atoms): 1,063 s on 8 vCPUs (Intel Xeon).", "RPBE single point, with a search for lower electronic states, in the DFT code (109 atoms): 397 s on 16 vCPUs (Intel Xeon).", "r²SCAN relaxation (97 atoms): 70 s on 8 vCPUs (AMD EPYC).", "r²SCAN relaxation (385 atoms): 18 s on one H100."]}